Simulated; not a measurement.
{"reaction": "RuH2Cl2 + H2 → RuH3Cl + HCl", "what": "Hydrogenolysis in the gas: one H of H2 takes the place of Cl on Ru, and that leaves with the other.", "about": "One reaction of two uncharged molecules in the gas. The first is a precursor for atomic layer or chemical vapour deposition, a fragment of one or the product of its earlier exchanges, and the other a co-reactant, etchant, by-product or radical that it may meet. Such reactions run where doses overlap, and are only analogues of those on a surface. The reaction was listed by rule, so the same pair may react faster in another way, and its molecules may never have been made. Each is taken as a monomer, though some, such as BH3 and many of Al's, dimerise. Formulas show which atoms are joined, and no multiple bonds.", "method": {"program": "PySCF 2.15.1, in Gaussian basis sets with density fitting. Elements beyond Kr have scalar-relativistic core potentials, and lighter ones no relativity.", "search": "The learned potential OrbMol-v2 searched each molecule's shapes, conformers and spins. It sought the path from random guesses with the bonds half made, and by drawing the free molecules together, and followed each saddle down on both sides. Isomers of one complex are taken to interconvert freely.", "structures": "The lowest few forms of each molecule and the lowest path's saddles were relaxed in ωB97X-D3(BJ), in def2-TZVP with def2-SVP on C and H. So were that path's intermediates, and the reactants' complex and the deepest one where the potential binds them by over 34 kJ/mol, in one whole spin. That functional also gave the harmonic vibrations (by finite differences), the dipoles, the Mayer bond orders and the Hirshfeld charges, whose free atoms are spherical, spin-restricted Hartree–Fock ones.", "energies": "Single points on those structures in def2-TZVPD, with no counterpoise correction. ωB97M-V is the main method, and each molecule has the spin that is lowest in it. Open shells are unrestricted, and so is a singlet saddle, pair's complex or molecule with a partly filled d shell, where ωB97X-D3(BJ) finds that lower. Those states were tested for stability only in that functional, from which the others start. The d⁰ molecules of Cr, Ru and Os were tested too, unless a doubt says otherwise, but are taken as open shells only where all four functionals prefer that by 8 kJ/mol or more, since exact exchange favours it. Other singlet molecules are restricted and untested. r²SCAN has no exact exchange, and usually puts barriers too low. Spin–orbit coupling is left out, but for the levels of free O, OH and halogen atoms, which are from separate first-order PBE0 runs in our DFT code.", "CCSD(T)": "On restricted Hartree–Fock orbitals with a frozen core, in def2-TZVPP, plus MP2's change on going to def2-QZVPP. It isn't extrapolated to a complete basis. Transition metals' outer s and p shells, and the d shells of Ga to Br and In to I, are correlated in these valence bases with no counterpoise correction, which overbinds their saddles and complexes (by up to 26 kJ/mol, or 39%, in a few tests in MP2).", "thermal_terms": "Ideal gases at 1 bar, of rigid rotors with unscaled harmonic vibrations, each in one conformer. The entropy of modes under about 100 cm⁻¹ is damped by Grimme's formula. All the methods share these terms.", "rates": "Transition-state theory from the free reactants over each saddle, with Eckart's tunnelling. That is in series with their meeting, as hard spheres 5 Å across, and with the products' parting, by detailed balance with such a meeting (or for a single product, with its falling apart at kT/h). They're forward rates, in the limit of high pressure, with any complex in a steady state. An error of 10 kJ/mol changes one eightfold at 300 °C. The shared entropies' error can be tenfold too, and isn't in the spread."}, "known_errors": ["Against measurements on small molecules, ωB97M-V missed three of our five marks. Its reaction enthalpies are off by 7 kJ/mol on average (8%) in 27 cases with no transition metal, which passed, and by 20 (24%) in 14 with one, which missed. Its 16 rates of abstraction are off threefold on average, which passed. Its 12 other rates are off twentyfold, and their changes between like cases by 106%, which missed. The worst are its only two of transition metals: Ti(NMe2)4 with NH3 is ten million times too slow, for no known reason, and Fe(CO)4 with H2, which changes spin, 20,000 times too fast. Its 20 activation energies are off by 7 kJ/mol (42%), which missed. In that order CCSD(T), which lacks that Ti case, is off by 6%, 16%, elevenfold, eightfold and 21%. Four more cases have no calculated rate. Nearly all the rates are of silanes and germanes, and none is of Mo, W, Ru, Rh or Ir, nor of an exchange between centres, a silylation, an addition to an oxo or a transfer of O.", "In 47 random cases with a rate, most of them small, a separate search from other random starts gave one over ten times higher in 1 (2%), by 300,000 times, and over ten times lower in 2.", "DFT refines only the potential's lowest saddle for a stage, unless that fails. "], "caution": "Some of these results are doubtful; see the notes after them.", "molecules": {"RuH2Cl2": {"spin": "triplet", "other_spins_over_it_kJ_mol": {"singlet, as one determinant that mixes spins (⟨S²⟩ is 1.00 in ωB97M-V), so the pure spin's gap can be twice this": {"ωB97M-V": 35.6, "PW6B95-D3(BJ)": 31.1, "PBE0-D3(BJ)": 32.4, "r²SCAN-D4": 34.7}}, "reacting_bonds": ["Ru–Cl 2.19 Å, order 1.07"], "charges_e": ["Ru +0.44"], "dipole_D": 0.47, "symmetry_number": 2}, "H2": {"spin": "singlet", "reacting_bonds": ["H–H 0.76 Å, order 1.00"], "dipole_D": 0.0, "symmetry_number": 2}, "RuH3Cl": {"spin": "singlet", "reacting_bonds": ["Ru–H 1.52 Å, order 0.82"], "charges_e": ["Ru +0.36"], "dipole_D": 3.39, "symmetry_number": 1}, "HCl": {"spin": "singlet", "reacting_bonds": ["H–Cl 1.28 Å, order 0.99"], "dipole_D": 1.26, "symmetry_number": 1}}, "reaction_enthalpy_at_298_K_kJ_mol": {"ωB97M-V": 93.9, "PW6B95-D3(BJ)": 111.2, "PBE0-D3(BJ)": 112.8, "r²SCAN-D4": 137.8, "CCSD(T)": 104.5, "range": "43.9 kJ/mol, 39% of their mean size", "signs": "agree"}, "of_which_zero_point_kJ_mol": 7.9, "reaction_entropy_at_298_K_J_mol_K": 18.8, "ωB97M-V_reaction_free_energy_at_1_bar_kJ_mol": {"100 °C": 86.7, "200 °C": 84.8, "300 °C": 83.0, "400 °C": 81.3}, "paths": [{"whole_spin": "singlet", "tries": 64, "path": "The lowest found. A lower one may exist.", "stages": [{"no_barrier": "On the potential the free products can fall together into the reactants' complex with no barrier. ωB97X-D3(BJ) single points at 21 places on that approach, from +2 to -85 kJ/mol over those molecules in their lowest spins, show none over 4 kJ/mol, though one between two of them wouldn't show, and that functional and basis tend to bind more than ωB97M-V does."}]}, {"whole_spin": "triplet", "tries": 216, "path": "The lowest found, which DFT didn't confirm whole, so it has no rate. A lower one may exist.", "another_search": "Those tries were in two searches, of which the other found no path.", "stages": [{"no_saddle_in_DFT": "The potential has one between the reactants' complex and the products' complex. DFT converged one from it, but its descents didn't reach those minima.", "electronic_energy_of_the_potentials_saddle_over_the_free_reactants_kJ_mol": {"ωB97M-V": 173.0, "PW6B95-D3(BJ)": 184.0, "PBE0-D3(BJ)": 174.3, "r²SCAN-D4": 181.9, "range": "11.0 kJ/mol, 6% of their mean size", "signs": "agree"}}]}], "rates": {"whole_spin": "singlet", "no_saddle": "The methods enter only by the reaction's free energy, so their agreement says nothing of the rate's error.", "°C": [100, 200, 300, 400], "log10_rate_constant_cm3_per_molecule_and_s": {"ωB97M-V": [-21.5, -18.7, -16.9, -15.6], "PW6B95-D3(BJ)": [-23.9, -20.6, -18.4, -16.9], "PBE0-D3(BJ)": [-24.2, -20.8, -18.6, -17.0], "r²SCAN-D4": [-27.7, -23.5, -20.9, -19.0], "CCSD(T)": [-23.0, -19.9, -17.8, -16.4], "range": [6.2, 4.8, 4.0, 3.4]}, "ωB97M-V_log10_chance_per_collision": [-12.7, -9.9, -8.1, -6.9], "ωB97M-V_limited_at_300_°C_by": "the products' parting, so this is only a ceiling, and the need to line up can make the real rate far lower"}, "doubts": ["Some of these results are doubtful; see the notes after them."], "notes_on_the_results": {"caution": ["No triplet minimum was found for RuH3Cl. In ωB97X-D3(BJ) every such start rearranged, the best to a form at least 13 kJ/mol lower, in which a new H–H bond has formed. So the values below are for a high-lying singlet, and not for what the pair would really form."], "doubts": ["In ωB97X-D3(BJ) RuH3Cl has a triplet form at least 13 kJ/mol lower, in which a new H–H bond has formed, so it may not last.", "In DFT a triplet complex of the two, or a descent from their saddle, relaxed to a form with a new H–H bond, which isn't listed. So the pair may lose H2 instead of giving these products.", "On the potential the triplet saddle's descent towards the products stops in a strained form, about 34 kJ/mol over them. The way between the two wasn't sought, so the barrier may be higher.", "The rate is the singlet path's, which the reactants in their lowest spins can reach only by a change of spin. That crossing wasn't calculated, and can make it far slower."]}, "run_times": ["search over shapes, conformers and spins, with the learned potential OrbMol-v2, 4 runs (2 to 5 atoms): 10 to 35 s each on 4 vCPUs (AMD EPYC, Intel Xeon).", "ωB97X-D3(BJ) relaxations and vibrations, and single points in four functionals, in PySCF, 2 runs (5 atoms): 607 to 1,188 s each on 16 vCPUs (AMD EPYC).", "ωB97X-D3(BJ) relaxations and vibrations, and single points in four functionals, in PySCF, 2 runs (2 atoms): 8 s each on 4 vCPUs (AMD EPYC).", "search for a reaction's path, with the learned potential OrbMol-v2, 3 runs (7 atoms): 198 to 231 s each on 16 vCPUs (AMD EPYC).", "ωB97X-D3(BJ) single points along a path, in PySCF (7 atoms): 339 s on 4 vCPUs (Intel Xeon).", "ωB97X-D3(BJ) relaxation of a complex, in PySCF, 2 runs (7 atoms): 656 to 720 s each on 4 vCPUs (Intel Xeon).", "ωB97X-D3(BJ) saddle search and vibrations, and single points in four functionals, in PySCF (7 atoms): 4,637 s on 4 vCPUs (Intel Xeon).", "CCSD(T) in a triple-zeta basis, and MP2 in that and a quadruple-zeta one, in PySCF (5 atoms): 547 s on 8 vCPUs (AMD EPYC).", "CCSD(T) in a triple-zeta basis, and MP2 in that and a quadruple-zeta one, in PySCF, 3 runs (2 to 5 atoms): 4 to 124 s each on 4 vCPUs (AMD EPYC, Intel Xeon)."]}